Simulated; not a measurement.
{"property": "wetting of a surface by a metal: the energies of its first pseudomorphic layers", "metal": "V", "substrate": "Pt(111)", "series": ["Whole layers on Pt(111), by the metal", "Whole layers of V, by the substrate"], "slab": "The slab was cut from the bulk crystal, and its lowest 2 atoms are held. Its cell has 8 atoms.", "method": "Plane-wave PAW DFT, with a dipole correction, a 17×17 k-mesh and 0.15 eV of Gaussian smearing, from which the energies are extrapolated to none. r²SCAN+rVV10 (cutoff 570 eV) chose the structures. PBEsol (420 eV), rev-vdW-DF2 (420 eV) and RPBE (420 eV) relaxed those again wherever they give a value, with no wider search. Each of these has its own lattice constant. In the DFT code each final energy had a search for lower electronic states with collinear spins, which doesn't try every magnetic order. There is no spin–orbit, zero-point or thermal term, and no vibrations were calculated. The free atom is in each method's lowest state, which needn't be the real atom's.", "search": "Each layer has one atom in the face's smallest cell. It was relaxed from each deep hollow of the best stack so far. Each method then relaxed the best again from a shifted start with no symmetry, while the other places may be saddles. The buried layer began as the first, with its atom and the substrate's top one swapped. The face's smallest cell allows nothing with a longer period, such as a slightly denser or looser layer, a dislocation, a ripple, or an alloy or antiferromagnetic order within a layer, any of which could lie lower. The clean face is unreconstructed too, which favours wetting where the real one reconstructs.", "definitions": "A layer's energy is the best stack's with it less the best without it, for each atom, over the unstrained bulk metal. If the first is negative, a whole layer is lower than large islands on this bare surface, so the metal wets it in equilibrium. If it's positive, this pseudomorphic layer alone doesn't wet.", "known_errors": "This method missed our own mark against measurements. In r²SCAN+rVV10 the first layer's sign gave the observed growth in 29 of 35 pairs, and wrongly said 'wets' in 1 and 'does not wet' in 5, while guessing that metals alone are wetted gets 29. Most of the latter misses are cobalt's. Real growth needn't be in equilibrium, and no nitride or carbide was among those pairs. On twelve of their own faces, metals' layers, which should be zero, were within 0.04 eV of it (about 1% of their cohesive energies). The smallest cell can hold a layer that isn't stable. Growing a stack layer by layer can miss a lower one. ", "doubts": ["Some of these results are doubtful; see the notes after them."], "layers'_energies_over_the_bulk_metal_eV": {"layer 1": {"r²SCAN+rVV10": -0.09, "PBEsol": 0.01, "rev-vdW-DF2": 0.01, "RPBE": 0.05}, "layer 2": {"r²SCAN+rVV10": -0.25, "PBEsol": -0.19, "rev-vdW-DF2": -0.2, "RPBE": -0.19}, "layer 3": {"r²SCAN+rVV10": 0.09, "PBEsol": 0.08, "rev-vdW-DF2": 0.07, "RPBE": 0.07}}, "agreement_on_the_sign": {"layer 1": "the methods disagree", "layer 2": "all 4 methods agree", "layer 3": "all 4 methods agree"}, "first_layer's_change_of_the_surface_energy_J_per_m2": {"r²SCAN+rVV10": -0.21, "PBEsol": 0.03, "rev-vdW-DF2": 0.03, "RPBE": 0.12}, "first_layer's_binding_against_free_atoms_eV": {"r²SCAN+rVV10": 5.0, "PBEsol": 5.96, "rev-vdW-DF2": 5.55, "RPBE": 4.78}, "first_layer_buried_under_the_substrate's_top_layer_over_lying_on_it_eV": {"r²SCAN+rVV10": -1.46, "PBEsol": -1.48, "rev-vdW-DF2": -1.47, "RPBE": -1.48}, "free_atom's_unpaired_electrons": {"r²SCAN+rVV10": 5.0, "PBEsol": 5.0, "rev-vdW-DF2": 5.0, "RPBE": 5.0}, "bulk_metal_cohesive_energy_eV": {"r²SCAN+rVV10": 4.91, "PBEsol": 5.97, "rev-vdW-DF2": 5.56, "RPBE": 4.83}, "in_r²SCAN+rVV10": {"surface_cell_ang": [[2.776, 0.0], [1.388, 2.404]], "bulk_metal": "bcc, with a = 2.975 Å", "principal_strains_of_the_layers_percent": {"against its own bcc (110)": [14.3, -6.7], "against fcc (111) at the same volume per atom": [4.7, 4.7]}, "clean_slab": {"work_function_eV": 5.82}, "with 1 layer": {"neighbours_beneath_from_the_first_layer_up": ["3 Pt at 2.58 Å, and straight above Pt at a depth of 6.69 Å"], "top_layer's_other_places_over_this_one_eV": {"3 Pt at 2.59 Å, and straight above Pt at a depth of 4.39 Å": 0.03}, "bader_charges_from_the_first_layer_up_e": [0.52], "Hirshfeld_moments_from_the_first_layer_up_muB": [1.47], "top_layer's_d_band_centre_within_-10_to_8_eV_of_the_Fermi_level_eV": 0.32, "work_function_eV": 4.42, "atoms_ang": ["Pt 1.388 0.801 2.000", "Pt 2.776 1.603 4.266", "Pt 0.000 0.000 6.521", "Pt 1.388 0.802 8.779", "Pt 2.776 1.603 11.044", "Pt 0.000 0.000 13.319", "Pt 1.388 0.802 15.615", "Pt 2.776 1.603 17.985", "V 4.164 2.404 20.013"]}, "with 2 layers": {"neighbours_beneath_from_the_first_layer_up": ["1 Pt at 2.61 Å and 2 Pt at 2.62 Å, and straight above Pt at a depth of 6.73 Å", "2 V at 2.39 Å"], "top_layer's_other_places_over_this_one_eV": {"3 V at 2.51 Å, and straight above Pt at a depth of 4.01 Å": 0.24}, "bader_charges_from_the_first_layer_up_e": [0.58, -0.06], "Hirshfeld_moments_from_the_first_layer_up_muB": [-0.29, 1.74], "top_layer's_d_band_centre_within_-10_to_8_eV_of_the_Fermi_level_eV": 0.69, "work_function_eV": 3.9, "atoms_ang": ["Pt 1.388 0.801 2.000", "Pt 2.776 1.603 4.266", "Pt 0.000 -0.002 6.521", "Pt 1.388 0.800 8.779", "Pt 2.776 1.603 11.043", "Pt -0.001 0.004 13.315", "Pt 1.387 0.805 15.608", "Pt 2.775 1.579 17.981", "V 4.163 2.386 20.050", "V 5.550 2.416 21.995"]}, "with 3 layers": {"neighbours_beneath_from_the_first_layer_up": ["3 Pt at 2.61 Å, and straight above Pt at a depth of 6.73 Å", "1 V at 2.48 Å and 1 V at 2.49 Å", "1 V at 2.37 Å and 1 V at 2.38 Å, and straight above V at a depth of 3.98 Å"], "bader_charges_from_the_first_layer_up_e": [0.49, 0.12, -0.09], "Hirshfeld_moments_from_the_first_layer_up_muB": [-0.06, 0.24, -1.59], "top_layer's_d_band_centre_within_-10_to_8_eV_of_the_Fermi_level_eV": 0.71, "work_function_eV": 4.15, "atoms_ang": ["Pt 1.388 0.801 2.000", "Pt 2.776 1.603 4.266", "Pt 0.000 -0.002 6.521", "Pt 1.388 0.800 8.778", "Pt 2.776 1.601 11.042", "Pt 0.000 0.000 13.314", "Pt 1.388 0.803 15.609", "Pt 2.777 1.603 17.987", "V 4.164 2.399 20.047", "V 5.560 2.453 22.103", "V 6.959 2.494 24.031"]}, "with the buried layer": {"top_atoms_ang": ["Pt 0.000 0.000 13.345", "Pt 1.388 0.800 15.714", "V 2.776 1.601 17.770", "Pt 5.552 3.203 19.813"]}}, "notes_on_the_results": {"doubts": ["The program questioned the state or energy of the free atom in PBEsol (fractionally_occupied_shell) and the free atom in rev-vdW-DF2 (fractionally_occupied_shell).", "The clean slab is magnetic in r²SCAN+rVV10, which may be an artefact, and the energies there include whatever of that magnetism the metal quenches."]}, "run_times": ["r²SCAN+rVV10 relaxation of a bulk metal in the DFT code, 2 runs (1 atoms): 10 to 23 s each on 8 vCPUs (AMD EPYC).", "r²SCAN+rVV10 relaxation of a clean slab (8 atoms): 158 s on 16 vCPUs (AMD EPYC).", "r²SCAN+rVV10 relaxation of whole layers, with the search for lower states, in the DFT code, 8 runs (9 to 11 atoms): 408 to 1,850 s each on 8 vCPUs (AMD EPYC).", "r²SCAN+rVV10 relaxation of whole layers from a shifted start, with no symmetry, in the DFT code, 4 runs (9 to 11 atoms): 117 to 664 s each on 8 vCPUs (AMD EPYC, Intel Xeon).", "PBEsol relaxation of a bulk metal in the DFT code, 2 runs (1 atoms): 7 to 11 s each on 8 vCPUs (AMD EPYC).", "PBEsol relaxation of a clean slab (8 atoms): 5 s on 16 vCPUs (AMD EPYC).", "PBEsol relaxation of whole layers, with the search for lower states, in the DFT code, 4 runs (9 to 11 atoms): 168 to 532 s each on 8 vCPUs (AMD EPYC).", "PBEsol relaxation of whole layers from a shifted start, with no symmetry, in the DFT code, 4 runs (9 to 11 atoms): 66 to 145 s each on 8 vCPUs (AMD EPYC).", "rev-vdW-DF2 relaxation of a bulk metal in the DFT code, 2 runs (1 atoms): 9 to 11 s each on 8 vCPUs (AMD EPYC).", "rev-vdW-DF2 relaxation of a clean slab (8 atoms): 6 s on 16 vCPUs (AMD EPYC).", "rev-vdW-DF2 relaxation of whole layers, with the search for lower states, in the DFT code, 4 runs (9 to 11 atoms): 128 to 565 s each on 8 vCPUs (AMD EPYC).", "rev-vdW-DF2 relaxation of whole layers from a shifted start, with no symmetry, in the DFT code, 4 runs (9 to 11 atoms): 72 to 289 s each on 8 vCPUs (AMD EPYC).", "RPBE relaxation of a bulk metal in the DFT code, 2 runs (1 atoms): 8 to 10 s each on 8 vCPUs (AMD EPYC).", "RPBE relaxation of a clean slab (8 atoms): 6 s on 16 vCPUs (AMD EPYC).", "RPBE relaxation of whole layers, with the search for lower states, in the DFT code, 4 runs (9 to 11 atoms): 149 to 312 s each on 8 vCPUs (AMD EPYC).", "RPBE relaxation of whole layers from a shifted start, with no symmetry, in the DFT code, 4 runs (9 to 11 atoms): 66 to 166 s each on 8 vCPUs (AMD EPYC).", "r²SCAN+rVV10 single point of a clean slab, with the search for lower states, in the DFT code (8 atoms): 169 s on 16 vCPUs (AMD EPYC).", "r²SCAN+rVV10 states of a free atom in the DFT code (1 atoms): 83 s on 8 vCPUs (AMD EPYC).", "PBEsol single point of a clean slab, with the search for lower states, in the DFT code (8 atoms): 36 s on 16 vCPUs (AMD EPYC).", "PBEsol states of a free atom in the DFT code (1 atoms): 22 s on 8 vCPUs (AMD EPYC).", "rev-vdW-DF2 single point of a clean slab, with the search for lower states, in the DFT code (8 atoms): 40 s on 16 vCPUs (AMD EPYC).", "rev-vdW-DF2 states of a free atom in the DFT code (1 atoms): 48 s on 8 vCPUs (AMD EPYC).", "RPBE single point of a clean slab, with the search for lower states, in the DFT code (8 atoms): 42 s on 16 vCPUs (AMD EPYC).", "RPBE states of a free atom in the DFT code (1 atoms): 31 s on 8 vCPUs (AMD EPYC)."]}